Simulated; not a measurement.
{"material": "I4/mmm Ca₄As₂O(001) on P6₃mc MgTe(10-10)", "family": "junctions of semiconductors and insulators", "design": {"substrate": "MgTe", "film": "Ca4As2O", "fit": 1}, "method": "One abrupt interface between two stoichiometric slabs in vacuum, at 0 K, with the film strained to the substrate. Indices are on the axes of each space group's standard setting. Each crystal was relaxed beforehand in r²SCAN+rVV10 in VASP. The learned potential PET-MAD ranked its faces and endings, and with D3 chose the arrangement, and but for magnetic metals and some other magnets set the film's thinning and inner displacements and each slab's far face, which DFT holds as they are. r²SCAN+rVV10 in our DFT code (PAW, 480 eV, dipole correction) relaxed up to 6 Å on each side of the interface, and the same atoms of each slab alone, for up to three pairs of endings. The values are those of the pair with the highest work of separation less the cost of its two cuts, which is the potential's less what the bare slabs gain in DFT. Band edges are those of the unstrained bulk crystals in HSE06, plus any spin–orbit shift from r²SCAN in VASP, lined up by the atoms' potentials in each slab's middle, and followed to the interface along any field there.", "check_against_measurements": {"summary": "The valence offsets were compared with published measurements on 103 pairs, whatever face was measured, and the conduction offsets on 40, many of them derived from measured gaps. They were 0.91 and 0.93 eV off (root mean square). Half of the valence offsets were within 0.38 eV, but 19 missed by over 1 eV, and the worst by 3.9 eV. Sorted afterwards, those with a face that is said to be made neutral by a partly filled plane, or with a warning of a field, did no better than predicting no change, and those with a gap of over 6 eV were about 1.2 eV off. The work and the dipole are unchecked. About a fifth of the library was added after this comparison: most of its magnets, ordered alloys and semimetals, every crystal of over 24 atoms, and those with Pr, Nd or a noble gas.", "properties": {"valence offset": {"bar": "missed, with a mean error in a change of 0.92 eV, against a bar of 0.35 and 1.76 for predicting no change", "least_change_taken_as_resolved": "0.95 eV"}, "conduction offset": {"bar": "missed, with a mean error in a change of 0.70 eV, against a bar of 0.35 and 1.42 for predicting no change", "least_change_taken_as_resolved": "0.95 eV"}}}, "known_limit": "Our DFT code often warns that a k-mesh, which is shifted off Γ, lacks the crystal's symmetry. For 107 bulk crystals with that warning, the HSE06 gaps were within 0.1 eV of VASP's. Its effect on the slabs is untested.", "warnings": ["Nothing tests how far the two crystals would react in time, or whether this interface could be grown. Other faces, endings or oxygen contents can give very different values."], "substrate": {"formula": "MgTe", "space_group": "P6_3mc", "lattice_lengths_A": [4.554, 4.554, 7.436], "face": "(10-10)", "cells_in_the_ending": 1, "outer_planes_before_relaxing": "MgTe, MgTe at 1.3 Å", "on_the_relaxed_bare_face": "each element's outermost atom lies at a depth of 0.0 Å for Te and 0.9 Å for Mg", "hse06_gap_eV": 3.11, "r2scan_rvv10_gap_without_spin_orbit_coupling_eV": 3.15, "spin_orbit_coupling_included": true, "bare_ionisation_energy_eV": 6.28, "bare_electron_affinity_eV": 3.16}, "film": {"formula": "Ca4As2O", "space_group": "I4/mmm", "lattice_lengths_A": [4.53, 4.53, 15.358], "face": "(001)", "cells_in_the_ending": 1, "outer_planes_before_relaxing": "Ca, As at 0.5 Å, Ca₂O at 2.6 Å", "on_the_relaxed_bare_face": "each element's outermost atom lies at a depth of 0.0 Å for Ca, 0.4 Å for As and 2.5 Å for O", "note": "The lattice lengths are the unstrained crystal's, and the bare levels the strained film's.", "hse06_gap_eV": 1.86, "r2scan_rvv10_gap_without_spin_orbit_coupling_eV": 1.55, "spin_orbit_coupling_included": true, "bare_ionisation_energy_eV": 3.86, "bare_electron_affinity_eV": 2.0}, "fit": "5 cells of Ca₄As₂O(001) on 3 of MgTe(10-10), with [010] along [1-210], in 101.6 Å² and 165 atoms; the film is strained by +0.5% and −1.5% in the plane and +0.4% along its normal", "values": {"valence_offset_eV": 1.03, "conduction_offset_eV": -0.22, "work_of_separation_J_per_m2": 0.64, "shortest_distance_across_A": 2.6, "interface_dipole_eV": -1.39, "alignment": "straddling (type I), with the lower conduction edge in Ca₄As₂O and the higher valence edge in Ca₄As₂O"}, "standard_errors": {}, "definitions": {"valence_offset_eV": "The film's valence edge less the substrate's.", "conduction_offset_eV": "The film's conduction edge less the substrate's.", "work_of_separation_J_per_m2": "The energy to part the interface into two relaxed slabs, with the film still strained.", "shortest_distance_across_A": "The shortest distance between an atom of the substrate and one of the film.", "interface_dipole_eV": "How far joining raises the film's levels against the substrate's, from where a common vacuum level puts them."}, "search": ["the learned potential PET-MAD, with D3's dispersion, relaxed 32 placings, and has a work of separation of 0.69 J/m² for this one", "MgTe ends, before relaxing and in one cell of its face, in MgTe, MgTe at 1.3 Å", "Ca₄As₂O ends, before relaxing and in one cell of its face, in Ca, As at 0.5 Å, Ca₂O at 2.6 Å"], "other_endings": [], "bonding": "shortest distance across 2.60 Å (As–Mg, the film's atom first); contacts within 1.17 times their covalent radii and 0.7 Å of both atoms' shortest: As–Mg 3.0 per nm² at 2.60–2.67 Å, Ca–Te 7.9 per nm² at 3.38–3.60 Å", "structure": {"cell_A": [[4.554, 0.0, 0.0], [0.0, 22.308, 0.0], [0.0, 0.0, 53.76]], "symbols": "Mg Te Mg Te Mg Te Mg Te Mg Te Mg Te Mg Te Mg Te Mg Te Mg Te Mg Te Mg Te Mg Te Mg Te Mg Te Mg Te Mg Te Mg Te Mg Te Mg Te Mg Te Mg Te Mg Te Mg Te Mg Te Mg Te Mg Te Mg Te Mg Te Mg Te Ca As Ca Ca O As Ca Ca As Ca Ca O As Ca Ca As Ca Ca O As Ca Ca As Ca Ca O As Ca Ca As Ca Ca O As Ca Ca As Ca Ca O As Ca Ca As Ca Ca O As Ca Ca As Ca Ca O As Ca Ca As Ca Ca O As Ca Ca As Ca Ca O As Ca Ca As Ca Ca O As Ca Ca As Ca Ca O As Ca Ca As Ca Ca O As Ca Ca As Ca Ca O As Ca Ca As Ca Ca O As Ca", "substrate_atoms": 60, "positions_from_the_learned_potential_A": [[0.0, 21.81, 7.66], [4.55, 4.42, 6.8], [2.28, 3.75, 8.23], [2.28, 0.88, 8.36], [2.28, 22.29, 11.02], [2.28, 4.64, 10.93], [0.0, 3.74, 12.28], [0.0, 0.95, 12.28], [4.55, 0.02, 14.91], [4.55, 4.66, 14.91], [2.28, 3.74, 16.22], [2.28, 0.95, 16.22], [2.28, 0.02, 18.85], [2.28, 4.66, 18.85], [4.55, 3.88, 20.3], [0.0, 1.13, 19.91], [4.55, 22.22, 22.29], [4.55, 4.49, 23.17], [2.27, 3.12, 24.35], [2.28, 0.46, 23.75], [0.0, 6.94, 7.66], [4.55, 11.86, 6.8], [2.28, 11.19, 8.23], [2.28, 8.32, 8.36], [2.28, 7.42, 11.02], [2.28, 12.07, 10.93], [0.0, 11.17, 12.28], [0.0, 8.38, 12.28], [4.55, 7.46, 14.91], [4.55, 12.1, 14.91], [2.28, 11.17, 16.22], [2.28, 8.38, 16.22], [2.28, 7.46, 18.85], [2.28, 12.1, 18.85], [4.55, 11.27, 20.3], [0.0, 8.43, 20.13], [4.55, 7.35, 22.68], [4.55, 12.41, 23.05], [2.27, 11.22, 24.27], [2.27, 8.5, 23.79], [0.0, 14.38, 7.66], [4.55, 19.3, 6.8], [2.28, 18.62, 8.23], [2.28, 15.75, 8.36], [2.28, 14.86, 11.02], [2.28, 19.51, 10.93], [0.0, 18.61, 12.28], [0.0, 15.82, 12.28], [4.55, 14.89, 14.91], [4.55, 19.54, 14.91], [2.28, 18.61, 16.22], [2.28, 15.82, 16.22], [2.28, 14.89, 18.85], [2.28, 19.54, 18.85], [4.55, 18.52, 20.08], [0.0, 15.78, 20.06], [4.55, 15.26, 22.76], [4.55, 19.55, 22.66], [2.27, 19.53, 24.21], [2.28, 16.6, 23.61], [4.55, 17.74, 46.96], [2.27, 15.5, 46.55], [2.27, 17.74, 44.43], [4.55, 15.5, 44.42], [4.55, 17.73, 44.48], [2.27, 15.5, 42.32], [4.55, 17.74, 41.79], [2.27, 15.5, 39.37], [4.55, 17.74, 38.84], [4.55, 15.5, 36.73], [2.27, 17.74, 36.73], [2.27, 15.5, 36.73], [4.55, 13.27, 34.61], [2.27, 15.5, 34.08], [4.55, 17.74, 31.66], [2.27, 15.5, 31.13], [2.27, 17.69, 29.0], [4.54, 15.51, 29.1], [4.55, 17.73, 29.24], [2.27, 15.41, 27.08], [4.54, 13.32, 26.5], [4.55, 13.28, 46.96], [2.27, 11.04, 46.55], [2.27, 13.27, 44.43], [4.55, 11.04, 44.42], [4.55, 13.27, 44.48], [2.27, 11.04, 42.32], [4.55, 13.27, 41.79], [2.27, 11.04, 39.37], [4.55, 13.27, 38.84], [4.55, 11.04, 36.73], [2.27, 13.27, 36.73], [2.27, 11.04, 36.73], [4.55, 8.81, 34.61], [2.27, 11.04, 34.08], [4.55, 13.27, 31.66], [2.27, 11.04, 31.13], [2.27, 13.28, 29.1], [4.55, 11.03, 29.01], [4.55, 13.25, 29.04], [2.27, 11.1, 26.89], [4.55, 8.62, 26.32], [4.55, 8.82, 46.96], [2.27, 6.58, 46.55], [2.27, 8.81, 44.43], [4.55, 6.58, 44.42], [4.55, 8.81, 44.48], [2.27, 6.58, 42.32], [4.55, 8.81, 41.79], [2.27, 6.58, 39.37], [4.55, 8.81, 38.84], [4.55, 6.58, 36.73], [2.27, 8.81, 36.73], [2.27, 6.58, 36.73], [4.55, 4.35, 34.61], [2.27, 6.58, 34.08], [4.55, 8.81, 31.66], [2.27, 6.58, 31.13], [2.27, 8.81, 29.0], [4.55, 6.6, 29.13], [4.55, 8.82, 29.02], [2.27, 6.53, 27.05], [4.55, 4.58, 26.57], [4.55, 4.35, 46.96], [2.27, 2.12, 46.55], [2.27, 4.35, 44.43], [4.55, 2.12, 44.42], [4.55, 4.35, 44.48], [2.27, 2.12, 42.32], [4.55, 4.35, 41.79], [2.27, 2.12, 39.37], [4.55, 4.35, 38.84], [4.55, 2.12, 36.73], [2.27, 4.35, 36.73], [2.27, 2.12, 36.73], [4.55, 22.2, 34.61], [2.27, 2.12, 34.08], [4.55, 4.35, 31.66], [2.27, 2.12, 31.13], [2.27, 4.39, 29.12], [4.55, 2.14, 28.97], [4.55, 4.36, 29.11], [2.27, 2.36, 26.91], [4.55, 22.26, 26.26], [4.55, 22.2, 46.96], [2.27, 19.96, 46.55], [2.27, 22.2, 44.43], [4.55, 19.97, 44.42], [4.55, 22.2, 44.48], [2.27, 19.97, 42.32], [4.55, 22.2, 41.79], [2.27, 19.97, 39.37], [4.55, 22.2, 38.84], [4.55, 19.97, 36.73], [2.27, 22.2, 36.73], [2.27, 19.97, 36.73], [4.55, 17.74, 34.61], [2.27, 19.97, 34.08], [4.55, 22.2, 31.66], [2.27, 19.97, 31.13], [2.27, 22.18, 28.92], [4.55, 19.91, 28.88], [4.55, 22.2, 28.7], [2.27, 19.86, 26.79], [4.55, 17.27, 25.99]], "relaxed_positions_A": [[0.0, 21.81, 7.66], [4.55, 4.42, 6.8], [2.28, 3.75, 8.23], [2.28, 0.88, 8.36], [2.28, 22.29, 11.02], [2.28, 4.64, 10.93], [0.0, 3.74, 12.28], [0.0, 0.95, 12.28], [4.55, 0.02, 14.91], [4.55, 4.66, 14.91], [2.28, 3.74, 16.22], [2.28, 0.95, 16.22], [2.28, 0.02, 18.85], [2.28, 4.66, 18.85], [4.55, 3.89, 20.31], [0.0, 1.15, 19.88], [4.55, 22.24, 22.28], [4.55, 4.49, 23.17], [2.27, 3.13, 24.35], [2.28, 0.48, 23.71], [0.0, 6.94, 7.66], [4.55, 11.86, 6.8], [2.28, 11.19, 8.23], [2.28, 8.32, 8.36], [2.28, 7.42, 11.02], [2.28, 12.07, 10.93], [0.0, 11.17, 12.28], [0.0, 8.38, 12.28], [4.55, 7.46, 14.91], [4.55, 12.1, 14.91], [2.28, 11.17, 16.22], [2.28, 8.38, 16.22], [2.28, 7.46, 18.85], [2.28, 12.1, 18.85], [4.55, 11.27, 20.32], [-0.0, 8.42, 20.12], [4.55, 7.35, 22.69], [4.55, 12.4, 23.05], [2.27, 11.22, 24.3], [2.27, 8.51, 23.76], [0.0, 14.38, 7.66], [4.55, 19.3, 6.8], [2.28, 18.62, 8.23], [2.28, 15.75, 8.36], [2.28, 14.86, 11.02], [2.28, 19.51, 10.93], [0.0, 18.61, 12.28], [0.0, 15.82, 12.28], [4.55, 14.89, 14.91], [4.55, 19.54, 14.91], [2.28, 18.61, 16.22], [2.28, 15.82, 16.22], [2.28, 14.89, 18.85], [2.28, 19.54, 18.85], [4.55, 18.53, 20.1], [0.0, 15.78, 20.05], [4.55, 15.24, 22.76], [4.55, 19.56, 22.66], [2.27, 19.52, 24.22], [2.28, 16.58, 23.6], [4.55, 17.75, 46.99], [2.27, 15.51, 46.58], [2.27, 17.74, 44.46], [4.55, 15.51, 44.45], [4.55, 17.74, 44.51], [2.27, 15.51, 42.35], [4.55, 17.74, 41.82], [2.27, 15.51, 39.4], [4.55, 17.74, 38.87], [4.55, 15.51, 36.76], [2.27, 17.74, 36.76], [2.27, 15.51, 36.76], [4.55, 13.28, 34.64], [2.27, 15.51, 34.11], [4.55, 17.74, 31.69], [2.27, 15.51, 31.16], [2.27, 17.69, 29.02], [4.55, 15.52, 29.12], [4.55, 17.74, 29.25], [2.27, 15.42, 27.08], [4.55, 13.33, 26.53], [4.55, 13.29, 46.99], [2.27, 11.05, 46.58], [2.27, 13.28, 44.46], [4.55, 11.05, 44.45], [4.55, 13.28, 44.51], [2.27, 11.05, 42.35], [4.55, 13.28, 41.82], [2.27, 11.05, 39.4], [4.55, 13.28, 38.87], [4.55, 11.05, 36.76], [2.27, 13.28, 36.76], [2.27, 11.05, 36.76], [4.55, 8.82, 34.64], [2.27, 11.05, 34.11], [4.55, 13.28, 31.69], [2.27, 11.05, 31.16], [2.27, 13.3, 29.12], [4.55, 11.04, 29.03], [4.55, 13.26, 29.04], [2.27, 11.1, 26.91], [4.55, 8.65, 26.33], [4.55, 8.82, 46.99], [2.27, 6.59, 46.58], [2.27, 8.82, 44.46], [4.55, 6.59, 44.45], [4.55, 8.82, 44.51], [2.27, 6.59, 42.35], [4.55, 8.82, 41.82], [2.27, 6.59, 39.4], [4.55, 8.82, 38.87], [4.55, 6.59, 36.76], [2.27, 8.82, 36.76], [2.27, 6.59, 36.76], [4.55, 4.36, 34.64], [2.27, 6.59, 34.11], [4.55, 8.82, 31.69], [2.27, 6.59, 31.16], [2.27, 8.81, 29.02], [4.55, 6.61, 29.14], [4.55, 8.83, 29.03], [2.27, 6.55, 27.06], [4.55, 4.58, 26.6], [4.55, 4.36, 46.99], [2.27, 2.13, 46.58], [2.27, 4.36, 44.46], [4.55, 2.13, 44.45], [4.55, 4.36, 44.51], [2.27, 2.13, 42.35], [4.55, 4.36, 41.82], [2.27, 2.13, 39.4], [4.55, 4.36, 38.87], [4.55, 2.13, 36.76], [2.27, 4.36, 36.76], [2.27, 2.13, 36.76], [4.55, 22.21, 34.64], [2.27, 2.13, 34.11], [4.55, 4.36, 31.69], [2.27, 2.13, 31.16], [2.27, 4.4, 29.15], [4.55, 2.15, 28.99], [4.55, 4.37, 29.12], [2.27, 2.36, 26.91], [4.55, 22.25, 26.27], [4.55, 22.21, 46.99], [2.27, 19.97, 46.58], [2.27, 22.21, 44.46], [4.55, 19.97, 44.45], [4.55, 22.2, 44.51], [2.27, 19.97, 42.35], [4.55, 22.21, 41.82], [2.27, 19.97, 39.4], [4.55, 22.21, 38.87], [4.55, 19.97, 36.76], [2.27, 22.21, 36.76], [2.27, 19.97, 36.76], [4.55, 17.74, 34.64], [2.27, 19.97, 34.11], [4.55, 22.21, 31.69], [2.27, 19.97, 31.16], [2.27, 22.18, 28.94], [4.55, 19.91, 28.9], [4.55, 22.21, 28.7], [2.27, 19.87, 26.8], [4.55, 17.26, 26.0]], "largest_force_eV_per_A": 0.033}, "run_times": ["structure search with the learned potential PET-MAD and D3 (165 atoms): 275 s on 16 vCPUs (AMD EPYC).", "r²SCAN+rVV10 potentials and edges of a bulk crystal in our DFT code, 2 runs (4 to 7 atoms): 5 to 13 s each on 16 vCPUs (AMD EPYC).", "HSE06 band edges of a bulk crystal in our DFT code, 2 runs (4 to 7 atoms): 9 to 11 s each on 16 vCPUs (AMD EPYC).", "r²SCAN+rVV10 relaxation of a slab in our DFT code, 3 runs (60 to 165 atoms): 72 to 626 s each on 16 vCPUs (AMD EPYC).", "r²SCAN+rVV10 single point of a slab in our DFT code, 3 runs (60 to 165 atoms): 78 to 589 s each on 16 vCPUs (AMD EPYC)."]}